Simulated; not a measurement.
{"property": "nucleation of a metal on a surface: a small cluster, flat against heaped", "metal": "Cu", "atoms": 5, "substrate": "Al(111)", "series": ["Cu clusters on Al(111), by the number of atoms", "Clusters of 5 atoms on Al(111), by the metal", "Clusters of 5 Cu atoms, by the substrate"], "slab": "The slab was cut from the bulk crystal, and its lowest 32 atoms are held. Its cell has 64 atoms.", "method": "Plane-wave PAW DFT, with a dipole correction, a 3×3 k-mesh and 0.15 eV of Gaussian smearing, from which the energies are extrapolated to none. r²SCAN+rVV10 (cutoff 450 eV) chose the structures. RPBE (420 eV) and PBEsol (420 eV) relaxed those again wherever they give a value, with no wider search. Each of these has its own lattice constant. In the DFT code each final energy had a search for lower electronic states with collinear spins, which doesn't try every magnetic order. There is no spin–orbit, zero-point or thermal term, and no vibrations were calculated. The free atom is in each method's lowest state, which needn't be the real atom's.", "search": "The learned potentials PET-MAD-S v1.6.0 and PET-OMat-S v1.0.0 (with D3) relaxed 200 random, grown and altered starts, and any that split or came within 4.3 Å of its periodic image was dropped. r²SCAN+rVV10 at 450 eV on a 2×2 k-mesh shifted off Γ began to relax 17 of their low structures, and went on with 8, of which 4 had the full settings. A potential also chose some of the relaxations' steps, but every structure here ends on DFT's own forces (at most 0.06 eV/Å, or 0.08 in the other relaxed methods).", "definitions": "A cluster is heaped if an atom sits on top of others, or stands over 1.2 Å above one and clearly further from the slab, so an upright one counts. Any other is called flat, and can be tilted, puckered or even three-dimensional. Either may be a saddle. One under which a bond of the slab has parted counts apart, as reacted. Reactions, alloying and defects weren't searched for. But for their difference, the energies are of the lower of flat and heaped, and a positive binding is a gain.", "known_errors": "This method missed our own marks against measurements. In r²SCAN+rVV10, dimers' binding on metals had a median error of 47% (0.09 eV; always guessing the measured median gives 34%), too strong in 6 of 14, with the right sign in 10 of 11 changes over 0.1 eV. Lone atoms' binding, nearly all on metals, had a median error of 26% (0.53 eV; always guessing the measured median gives 15%), too strong in 21 of 26, with the right sign in 48 of 62 changes over 0.1 eV. Whether the flat cluster of six is the lower gave the observed wetting in 50 of 59 pairs, and wrongly said 'wets' in 9 and 'does not wet' in 0, while guessing that metals alone are wetted gets 50. No nitride, silica or passivated face was among these. A search of twice the effort from another seed, on 25 random pairs of this sort, ended over 0.1 eV lower for 8 of 129 structures and as much higher for 1 (by at most 1.2 eV, or 11% of that one's binding against free atoms). It found 6 forms that the first hadn't, and missed 3. With a denser mesh (and a metal one layer thicker) or a wider sheet, the binding per atom of 12 clusters of four against free atoms moved by at most 0.09 eV (2%). Heaped less flat moved by at most 0.11 eV (10% of its mean size), but for one case whose new search missed the lowest heap, by 2.0 eV.", "energies_eV": {"heaped less flat, for the whole cluster (positive if flat is lower)": {"r²SCAN+rVV10": 0.86, "RPBE": 0.75, "PBEsol": 0.89}, "binding per atom, against lone adatoms": {"r²SCAN+rVV10": 0.54, "RPBE": 0.36, "PBEsol": 0.5}, "binding of the last atom, against a lone adatom": {"r²SCAN+rVV10": 0.76, "RPBE": 0.51, "PBEsol": 0.68}, "energy per atom over the bulk metal": {"r²SCAN+rVV10": 0.51, "RPBE": 0.23, "PBEsol": 0.42}, "binding per atom, against free atoms": {"r²SCAN+rVV10": 3.62, "RPBE": 2.81, "PBEsol": 3.66}, "binding against two clusters, of 3 and 2 atoms": {"r²SCAN+rVV10": 0.94, "RPBE": 0.61, "PBEsol": 0.87}}, "agreement_on_the_sign": {"heaped less flat, for the whole cluster (positive if flat is lower)": "all 3 methods agree", "binding per atom, against lone adatoms": "all 3 methods agree"}, "structures_in_r²SCAN+rVV10": {"surface_cell_ang": [[11.28, 0.0], [5.64, 9.77]], "flat": {"shape": "planar", "raised_atoms": 0, "distances_between_neighbours_ang": [2.45, 2.45, 2.47, 2.47, 2.48, 2.5, 2.5], "each_atom's_nearest_in_the_slab_ang": ["Al 2.42, Al 2.47, Al 2.49", "Al 2.48, Al 2.52, Al 2.52", "Al 2.42, Al 2.47, Al 2.49", "Al 2.38, Al 2.40, Al 2.55", "Al 2.38, Al 2.40, Al 2.54"], "heights_over_the_clean_slab's_highest_atom_but_H_ang": [1.73, 1.76, 1.73, 1.74, 1.74], "largest_move_of_a_slab_atom_but_H_ang": 0.24, "atoms'_Hirshfeld_moments_muB": [0.0, 0.0, 0.0, 0.0, 0.0], "moment_of_the_cell_muB": 0.0, "work_function_eV": 4.29, "binding_within_the_cluster_lifted_off_and_frozen_eV": 8.89, "binding_of_that_frozen_cluster_to_the_slab_eV": 9.21, "distance_to_its_periodic_image_ang": 6.3, "atoms_from_its_middle_ang": ["Cu 1.24 1.27 -0.01", "Cu 0.00 -0.86 0.02", "Cu -1.24 1.27 -0.01", "Cu 2.50 -0.84 0.00", "Cu -2.50 -0.84 0.00"], "nearest_slab_atoms_ang": ["Al -1.39 -1.95 -1.78", "Al 1.39 -1.95 -1.78", "Al 2.90 0.74 -1.77", "Al -2.90 0.74 -1.77", "Al 0.00 0.61 -1.98", "Al 1.40 3.13 -1.65", "Al -1.41 3.13 -1.65", "Al -4.23 -1.79 -1.59", "Al 4.23 -1.79 -1.60"]}, "heaped": {"shape": "three-dimensional", "raised_atoms": 1, "distances_between_neighbours_ang": [2.38, 2.38, 2.39, 2.39, 2.5, 2.5, 2.63, 2.63], "each_atom's_nearest_in_the_slab_ang": ["Al 2.39, Al 2.46, Al 2.53", "Al 3.82", "Al 2.39, Al 2.46, Al 2.52", "Al 2.38, Al 2.46, Al 2.52", "Al 2.39, Al 2.46, Al 2.53"], "heights_over_the_clean_slab's_highest_atom_but_H_ang": [1.77, 3.31, 1.75, 1.75, 1.77], "largest_move_of_a_slab_atom_but_H_ang": 0.22, "atoms'_Hirshfeld_moments_muB": [0.0, 0.0, 0.0, 0.0, 0.0], "moment_of_the_cell_muB": 0.0, "work_function_eV": 4.2, "binding_within_the_cluster_lifted_off_and_frozen_eV": 8.64, "binding_of_that_frozen_cluster_to_the_slab_eV": 8.61, "distance_to_its_periodic_image_ang": 7.8, "atoms_from_its_middle_ang": ["Cu 1.77 -0.43 -0.30", "Cu -0.01 0.00 1.24", "Cu -0.51 -1.74 -0.32", "Cu -1.76 0.43 -0.32", "Cu 0.51 1.74 -0.30"], "nearest_slab_atoms_ang": ["Al -0.72 1.27 -2.29", "Al 0.74 -1.26 -2.29", "Al 2.24 1.29 -1.99", "Al -2.21 -1.28 -2.04", "Al -3.52 1.22 -1.94", "Al -0.70 -3.66 -1.94", "Al 0.72 3.67 -1.92", "Al 3.54 -1.22 -1.92"]}}, "lone_adatom": {"binding_against_the_free_atom_eV": {"r²SCAN+rVV10": 3.08, "RPBE": 2.45, "PBEsol": 3.16}, "in_r²SCAN+rVV10": {"each_atom's_nearest_in_the_slab_ang": ["Al 2.39, Al 2.39, Al 2.39"], "heights_over_the_clean_slab's_highest_atom_but_H_ang": [1.68], "largest_move_of_a_slab_atom_but_H_ang": 0.1, "atoms'_Hirshfeld_moments_muB": [0.0], "moment_of_the_cell_muB": 0.0, "work_function_eV": 4.08}}, "free_atom's_unpaired_electrons": {"r²SCAN+rVV10": 1.0, "RPBE": 1.0, "PBEsol": 1.0}, "bulk_metal_cohesive_energy_eV": {"r²SCAN+rVV10": 4.14, "RPBE": 3.04, "PBEsol": 4.08}, "clean_slab_in_r²SCAN+rVV10": {"work_function_eV": 4.14}, "other_runs": "Those of the lone adatom, the clean slab and the other references are in this pair's record of two atoms, and each smaller cluster's in its own.", "run_times": ["search for a cluster's structures on the learned potential PET-MAD-S v1.6.0 (69 atoms): 452 s on 8 vCPUs (AMD EPYC).", "search for a cluster's structures on the learned potential PET-OMat-S v1.0.0 (69 atoms): 152 s on 8 vCPUs (Intel Xeon).", "r²SCAN+rVV10 points of a first look at a cluster (first steps chosen on PET-MAD-S v1.6.0, corrected to them), in the DFT code, 9 runs (69 atoms): 48 to 110 s each on 8 vCPUs (AMD EPYC, Intel Xeon).", "r²SCAN+rVV10 points of a first look at a cluster (first steps chosen on PET-OMat-S v1.0.0, corrected to them), in the DFT code, 8 runs (69 atoms): 32 to 94 s each on 8 vCPUs (AMD EPYC, Intel Xeon).", "r²SCAN+rVV10 points that relax a cluster, with the search for lower states (first steps chosen on PET-OMat-S v1.0.0, corrected to them), in the DFT code, 3 runs (69 atoms): 293 to 379 s each on 16 vCPUs (AMD EPYC, Intel Xeon).", "r²SCAN+rVV10 points that relax a cluster, with the search for lower states (first steps chosen on PET-MAD-S v1.6.0, corrected to them), in the DFT code (69 atoms): 302 s on 16 vCPUs (AMD EPYC).", "RPBE points that relax a cluster, with the search for lower states (first steps chosen on PET-OMat-S v1.0.0, corrected to them), in the DFT code (69 atoms): 76 s on 16 vCPUs (AMD EPYC).", "PBEsol points that relax a cluster, with the search for lower states (first steps chosen on PET-OMat-S v1.0.0, corrected to them), in the DFT code (69 atoms): 127 s on 16 vCPUs (AMD EPYC).", "r²SCAN+rVV10 single points of a cluster lifted off its slab, with the search for lower states, in the DFT code, 2 runs (5 atoms): 53 to 136 s each on 8 vCPUs (AMD EPYC, Intel Xeon).", "RPBE points that relax a cluster, with the search for lower states (first steps chosen on PET-MAD-S v1.6.0, corrected to them), in the DFT code (69 atoms): 128 s on 16 vCPUs (AMD EPYC).", "PBEsol points that relax a cluster, with the search for lower states (first steps chosen on PET-MAD-S v1.6.0, corrected to them), in the DFT code (69 atoms): 120 s on 16 vCPUs (AMD EPYC)."]}